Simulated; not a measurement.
{"material": "F-43m AlP(110) on P2/c Lu₂WO₆(001)", "family": "junctions of semiconductors and insulators", "design": {"substrate": "Lu2WO6", "film": "AlP", "fit": 1}, "method": "One abrupt interface between two stoichiometric slabs in vacuum, at 0 K, with the film strained to the substrate. Indices are on the axes of each space group's standard setting. Each crystal was relaxed beforehand in r²SCAN+rVV10 in VASP. The learned potential PET-MAD ranked its faces and endings, and with D3 chose the arrangement, and but for magnetic metals and some other magnets set the film's thinning and inner displacements and each slab's far face, which DFT holds as they are. r²SCAN+rVV10 in our DFT code (PAW, 480 eV, dipole correction) relaxed up to 6 Å on each side of the interface, and the same atoms of each slab alone, for up to three pairs of endings. The values are those of the pair with the highest work of separation less the cost of its two cuts, which is the potential's less what the bare slabs gain in DFT. Band edges are those of the unstrained bulk crystals in HSE06, plus any spin–orbit shift from r²SCAN in VASP, lined up by the atoms' potentials in each slab's middle, and followed to the interface along any field there.", "check_against_measurements": {"summary": "The valence offsets were compared with published measurements on 103 pairs, whatever face was measured, and the conduction offsets on 40, many of them derived from measured gaps. They were 0.91 and 0.93 eV off (root mean square). Half of the valence offsets were within 0.38 eV, but 19 missed by over 1 eV, and the worst by 3.9 eV. Sorted afterwards, those with a face that is said to be made neutral by a partly filled plane, or with a warning of a field, did no better than predicting no change, and those with a gap of over 6 eV were about 1.2 eV off. The work and the dipole are unchecked. About a fifth of the library was added after this comparison: most of its magnets, ordered alloys and semimetals, every crystal of over 24 atoms, and those with Pr, Nd or a noble gas.", "properties": {"valence offset": {"bar": "missed, with a mean error in a change of 0.92 eV, against a bar of 0.35 and 1.76 for predicting no change", "least_change_taken_as_resolved": "0.95 eV"}, "conduction offset": {"bar": "missed, with a mean error in a change of 0.70 eV, against a bar of 0.35 and 1.42 for predicting no change", "least_change_taken_as_resolved": "0.95 eV"}}}, "known_limit": "Where our DFT code holds a lanthanide's 4f shell in the core, it uses pslibrary's PAW files with an added f projector. That projector was set by agreement with VASP, so a repeat in VASP isn't wholly independent. Our DFT code often warns that a k-mesh, which is shifted off Γ, lacks the crystal's symmetry. For 107 bulk crystals with that warning, the HSE06 gaps were within 0.1 eV of VASP's. Its effect on the slabs is untested.", "warnings": ["The 4f electrons of Lu are held in the core, as for a trivalent atom, by pslibrary's PAW files with an added f projector that was set by agreement with VASP.", "Only those faces of Lu₂WO₆ that have small cells were tried, so it may have one of lower energy.", "Nothing tests how far the two crystals would react in time, or whether this interface could be grown. Other faces, endings or oxygen contents can give very different values."], "substrate": {"formula": "Lu2WO6", "space_group": "P2/c", "lattice_lengths_A": [7.454, 5.209, 11.105], "face": "(001)", "cells_in_the_ending": 1, "outer_planes_before_relaxing": "LuO₂, WO₂ at 0.6 Å, Lu₂O₂ at 2.0 Å, O₂ at 2.4 Å", "on_the_relaxed_bare_face": "each element's outermost atom lies at a depth of 0.0 Å for O, 0.3 Å for Lu and 0.7 Å for W", "hse06_gap_eV": 4.74, "r2scan_rvv10_gap_without_spin_orbit_coupling_eV": 3.73, "spin_orbit_coupling_included": true, "bare_ionisation_energy_eV": 7.8, "bare_electron_affinity_eV": 3.05}, "film": {"formula": "AlP", "space_group": "F-43m", "lattice_lengths_A": [5.464, 5.464, 5.464], "face": "(110)", "cells_in_the_ending": 1, "outer_planes_before_relaxing": "AlP, AlP at 1.9 Å", "on_the_relaxed_bare_face": "each element's outermost atom lies at a depth of 0.0 Å for P and 0.6 Å for Al", "note": "The lattice lengths are the unstrained crystal's, and the bare levels the strained film's.", "hse06_gap_eV": 2.27, "r2scan_rvv10_gap_without_spin_orbit_coupling_eV": 1.86, "spin_orbit_coupling_included": false, "bare_ionisation_energy_eV": 6.06, "bare_electron_affinity_eV": 3.8}, "fit": "2 cells of AlP(110) on 1 of Lu₂WO₆(001), with [001] along [010], in 38.8 Å² and 112 atoms; the film is strained by −3.5% and −4.7% in the plane and +2.9% along its normal", "values": {"valence_offset_eV": 2.97, "conduction_offset_eV": 0.49, "work_of_separation_J_per_m2": 2.05, "shortest_distance_across_A": 1.77, "interface_dipole_eV": 1.24, "alignment": "staggered (type II), with the lower conduction edge in Lu₂WO₆ and the higher valence edge in AlP"}, "standard_errors": {"work_of_separation_J_per_m2": 0.09, "valence_offset_eV": 0.25, "conduction_offset_eV": 0.25, "interface_dipole_eV": 0.11, "shortest_distance_across_A": 0.01}, "definitions": {"valence_offset_eV": "The film's valence edge less the substrate's.", "conduction_offset_eV": "The film's conduction edge less the substrate's.", "work_of_separation_J_per_m2": "The energy to part the interface into two relaxed slabs, with the film still strained.", "shortest_distance_across_A": "The shortest distance between an atom of the substrate and one of the film.", "interface_dipole_eV": "How far joining raises the film's levels against the substrate's, from where a common vacuum level puts them.", "standard_errors": "Rough allowances for tied endings, a field in a slab, charge in r²SCAN's bands or a semimetal's gap on the k-mesh. They aren't statistical, and leave out the method's own error."}, "search": ["the learned potential PET-MAD, with D3's dispersion, relaxed 32 placings of 2 pairs of endings, and has a work of separation of 2.00 J/m² for this one", "Lu₂WO₆ ends, before relaxing and in one cell of its face, in LuO₂, WO₂ at 0.6 Å, Lu₂O₂ at 2.0 Å, O₂ at 2.4 Å", "AlP ends, before relaxing and in one cell of its face, in AlP, AlP at 1.9 Å"], "other_endings": ["in the same DFT with Lu₂WO₆ ending in O, LuO at 1.3 Å, WO₂ at 1.7 Å, Lu₂O₂ at 3.1 Å (the cut goes through a plane of LuO₂, and leaves it partly filled, with O), which ranks 0.11 J/m² behind: valence offset +3.48 eV, conduction offset +1.00 eV, dipole +1.45 eV and work of separation 1.87 J/m², with a bare ionisation energy of 8.09 eV for Lu₂WO₆ and Al–O nearest across (its joined cell's furthest atom, of O, moved 1.75 Å; less sure, for a rearranged joined cell)", "another pair of endings ties with the first, in this ranking or in the potential's alone, so its values could have come first"], "bonding": "shortest distance across 1.77 Å (Al–O, the film's atom first); contacts within 1.17 times their covalent radii and 0.7 Å of both atoms' shortest: Al–O 5.2 per nm² at 1.77–1.83 Å, P–W 2.6 per nm² at 2.54 Å, P–Lu 2.6 per nm² at 2.61 Å", "structure": {"cell_A": [[5.209, 0.0, 0.0], [0.0, 7.454, 0.0], [0.0, 0.0, 53.76]], "symbols": "O O Lu O W O O O Lu Lu O O W O O Lu O O O O Lu O W O O O Lu Lu O O W O O Lu O O O O Lu O W O O O Lu Lu O O W O O Lu O O O O Lu O W O O O Lu Lu O O W O O Lu O O Al P Al P Al P Al P Al P Al P Al P Al P Al P Al P Al P Al P Al P Al P Al P Al P Al P Al P Al P Al P", "substrate_atoms": 72, "positions_from_the_learned_potential_A": [[3.69, 3.15, 7.0], [5.04, 6.75, 6.9], [1.86, 3.94, 7.14], [2.34, 6.14, 7.16], [1.25, 0.18, 7.53], [1.17, 1.78, 6.76], [0.28, 4.49, 8.66], [2.74, 0.7, 8.77], [4.2, 2.48, 8.88], [3.92, 6.09, 8.79], [2.71, 4.09, 9.2], [0.21, 0.38, 9.12], [1.25, 4.48, 10.44], [0.75, 2.71, 10.41], [2.4, 6.12, 10.5], [1.68, 0.71, 10.79], [5.02, 5.59, 10.83], [3.38, 2.05, 11.11], [1.82, 4.29, 12.2], [0.17, 0.74, 12.39], [3.57, 5.61, 12.49], [2.8, 0.18, 12.76], [3.93, 1.84, 12.86], [4.48, 3.6, 12.86], [5.02, 5.97, 14.07], [2.5, 2.25, 14.11], [0.96, 3.88, 14.33], [1.24, 0.15, 14.33], [2.5, 5.51, 14.54], [5.02, 1.79, 14.59], [3.93, 5.92, 15.8], [4.48, 4.16, 15.8], [2.8, 0.12, 15.9], [3.57, 2.15, 16.17], [0.17, 7.02, 16.27], [1.82, 3.47, 16.45], [3.39, 5.72, 17.57], [5.04, 2.17, 17.75], [1.64, 7.04, 17.86], [2.41, 1.61, 18.12], [1.28, 3.27, 18.22], [0.73, 5.03, 18.22], [0.19, 7.4, 19.43], [2.7, 3.68, 19.48], [4.25, 5.31, 19.69], [3.97, 1.58, 19.69], [2.7, 6.94, 19.91], [0.19, 3.22, 19.95], [1.28, 7.35, 21.16], [0.73, 5.59, 21.16], [2.41, 1.55, 21.26], [1.64, 3.58, 21.53], [5.04, 0.99, 21.63], [3.39, 4.9, 21.82], [1.8, 7.16, 22.94], [0.17, 3.62, 23.15], [3.54, 1.01, 23.21], [2.82, 3.05, 23.51], [3.94, 4.7, 23.58], [4.47, 6.47, 23.6], [5.02, 1.46, 24.86], [2.44, 5.1, 24.81], [0.94, 6.74, 25.12], [1.3, 3.08, 25.12], [2.48, 0.98, 25.31], [4.96, 4.65, 25.34], [3.99, 1.44, 26.48], [4.35, 7.05, 26.44], [2.98, 2.97, 26.72], [3.39, 5.17, 26.83], [0.39, 2.42, 27.07], [1.59, 6.24, 27.3], [2.71, 4.61, 46.36], [1.58, 2.74, 47.0], [0.53, 2.74, 44.89], [4.37, 4.6, 44.75], [3.1, 4.61, 42.77], [1.74, 2.74, 42.83], [0.52, 2.74, 40.82], [4.37, 4.6, 40.82], [3.13, 4.6, 38.83], [1.77, 2.74, 38.83], [0.52, 2.74, 36.85], [4.37, 4.6, 36.85], [3.13, 4.6, 34.86], [1.77, 2.74, 34.86], [0.56, 2.74, 32.82], [4.38, 4.59, 32.92], [3.12, 4.63, 30.97], [1.79, 2.74, 30.8], [0.35, 2.68, 28.88], [4.48, 4.66, 29.14], [2.71, 0.88, 46.36], [1.58, 6.47, 47.0], [0.53, 6.47, 44.89], [4.37, 0.88, 44.75], [3.1, 0.88, 42.77], [1.74, 6.47, 42.83], [0.52, 6.47, 40.82], [4.37, 0.88, 40.82], [3.13, 0.88, 38.83], [1.77, 6.47, 38.83], [0.52, 6.47, 36.85], [4.37, 0.88, 36.85], [3.13, 0.88, 34.86], [1.77, 6.47, 34.86], [0.51, 6.47, 32.87], [4.39, 0.89, 32.89], [3.11, 0.87, 30.94], [1.76, 6.49, 30.9], [0.67, 6.46, 28.79], [4.28, 0.79, 28.93]], "relaxed_positions_A": [[3.69, 3.15, 7.0], [5.04, 6.75, 6.9], [1.86, 3.94, 7.14], [2.34, 6.14, 7.16], [1.25, 0.18, 7.53], [1.17, 1.78, 6.76], [0.28, 4.49, 8.66], [2.74, 0.7, 8.77], [4.2, 2.48, 8.88], [3.92, 6.09, 8.79], [2.71, 4.09, 9.2], [0.21, 0.38, 9.12], [1.25, 4.48, 10.44], [0.75, 2.71, 10.41], [2.4, 6.12, 10.5], [1.68, 0.71, 10.79], [5.02, 5.59, 10.83], [3.38, 2.05, 11.11], [1.82, 4.29, 12.2], [0.17, 0.74, 12.39], [3.57, 5.61, 12.49], [2.8, 0.18, 12.76], [3.93, 1.84, 12.86], [4.48, 3.6, 12.86], [5.02, 5.97, 14.07], [2.5, 2.25, 14.11], [0.96, 3.88, 14.33], [1.24, 0.15, 14.33], [2.5, 5.51, 14.54], [5.02, 1.79, 14.59], [3.93, 5.92, 15.8], [4.48, 4.16, 15.8], [2.8, 0.12, 15.9], [3.57, 2.15, 16.17], [0.17, 7.02, 16.27], [1.82, 3.47, 16.45], [3.39, 5.72, 17.57], [5.04, 2.17, 17.75], [1.64, 7.04, 17.86], [2.41, 1.61, 18.12], [1.28, 3.27, 18.22], [0.73, 5.03, 18.22], [0.19, 7.4, 19.43], [2.7, 3.68, 19.48], [4.25, 5.31, 19.69], [3.97, 1.58, 19.69], [2.7, 6.94, 19.91], [0.19, 3.22, 19.95], [1.28, 7.35, 21.16], [0.73, 5.59, 21.16], [2.41, 1.55, 21.26], [1.64, 3.58, 21.53], [5.04, 0.99, 21.63], [3.39, 4.9, 21.82], [1.8, 7.16, 22.93], [0.19, 3.61, 23.12], [3.54, 1.0, 23.21], [2.82, 3.03, 23.48], [3.94, 4.69, 23.58], [4.46, 6.46, 23.6], [5.02, 1.44, 24.82], [2.42, 5.09, 24.79], [0.92, 6.73, 25.1], [1.29, 3.05, 25.09], [2.47, 0.96, 25.26], [4.95, 4.64, 25.31], [3.96, 1.42, 26.45], [4.34, 7.02, 26.37], [2.96, 2.98, 26.65], [3.37, 5.17, 26.78], [0.37, 2.43, 27.01], [1.6, 6.26, 27.22], [2.7, 4.63, 46.35], [1.57, 2.76, 47.0], [0.51, 2.76, 44.88], [4.35, 4.62, 44.75], [3.09, 4.63, 42.77], [1.72, 2.76, 42.82], [0.51, 2.76, 40.82], [4.36, 4.63, 40.82], [3.11, 4.62, 38.83], [1.75, 2.76, 38.83], [0.51, 2.76, 36.84], [4.36, 4.63, 36.84], [3.11, 4.62, 34.85], [1.75, 2.76, 34.85], [0.55, 2.77, 32.81], [4.36, 4.61, 32.89], [3.11, 4.66, 30.93], [1.76, 2.76, 30.75], [0.34, 2.69, 28.81], [4.48, 4.68, 29.1], [2.7, 0.9, 46.35], [1.57, 6.49, 47.0], [0.51, 6.49, 44.88], [4.35, 0.9, 44.75], [3.09, 0.9, 42.77], [1.72, 6.49, 42.82], [0.51, 6.49, 40.82], [4.36, 0.9, 40.82], [3.11, 0.9, 38.83], [1.75, 6.49, 38.83], [0.51, 6.49, 36.84], [4.36, 0.9, 36.84], [3.11, 0.9, 34.85], [1.75, 6.49, 34.85], [0.51, 6.48, 32.85], [4.38, 0.91, 32.87], [3.09, 0.9, 30.92], [1.74, 6.51, 30.85], [0.69, 6.48, 28.72], [4.27, 0.78, 28.89]], "largest_force_eV_per_A": 0.009}, "run_times": ["structure search with the learned potential PET-MAD and D3 (112 atoms): 245 s on 16 vCPUs (Intel Xeon).", "r²SCAN+rVV10 potentials and edges of a bulk crystal in our DFT code (36 atoms): 31 s on 16 vCPUs (AMD EPYC).", "HSE06 band edges of a bulk crystal in our DFT code (36 atoms): 98 s on 60 vCPUs (AMD EPYC).", "r²SCAN+rVV10 potentials and edges of a bulk crystal in our DFT code (2 atoms): 12 s on 16 vCPUs (AMD EPYC).", "HSE06 band edges of a bulk crystal in our DFT code (2 atoms): 4 s on 16 vCPUs (AMD EPYC).", "r²SCAN+rVV10 relaxation of a slab in our DFT code, 4 runs (72 to 112 atoms): 230 to 1,251 s each on 16 vCPUs (AMD EPYC).", "r²SCAN+rVV10 single point of a slab in our DFT code, 4 runs (72 to 112 atoms): 132 to 432 s each on 16 vCPUs (AMD EPYC, Intel Xeon).", "r²SCAN+rVV10 relaxation of a slab in our DFT code (40 atoms): 36 s on 16 vCPUs (AMD EPYC).", "r²SCAN+rVV10 single point of a slab in our DFT code (40 atoms): 11 s on 16 vCPUs (AMD EPYC)."]}